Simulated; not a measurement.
{"series": "Substitutional Mn at the ⟨100⟩ edge dislocation in bcc elements", "what_changes": "the host", "about": "These values are gathered from the members' own records, and the series may have further members that aren't given here. A pair of members is compared in the methods that have both. The methods disagree on it if two put it in opposite orders, each by more than any stated margin, and it's otherwise too close to tell if one is within that margin. Signs are counted likewise. A percentage is null where the mean size is within the margin. Agreement between methods doesn't show that they're right.", "quantities": [{"quantity": "the binding energy at the best place found, in eV (positive for attraction)", "methods_and_checks": ["Plane-wave PAW DFT, on periodic arrays of dislocations 1 to 4 nm apart. PBEsol relaxed the structures, or RPBE those of Fe, Co and Ni, and the other methods are single points. This kind of calculation narrowly missed its check against measurements. r²SCAN gave 9 of 13 bindings within a factor of 1.5 (median error 18%), while H in Al, N in Fe, O in Ta and Ag in Al were 36 to 70% too weak. Differences between like cases had 13 of 16 signs right, but a median error of 53%, where 50% was allowed. That covers only the hosts Al, Fe, Ni, Cu, Ag, Ta and W."], "members": [{"member": "Mo", "note": "Its record lists doubts.", "PBEsol": 1.59, "r²SCAN": 0.97, "RPBE": 1.26}, {"member": "Ta", "PBEsol": 1.51, "r²SCAN": 1.47, "RPBE": 1.39}, {"member": "W", "note": "Its record lists doubts.", "PBEsol": 2.02, "r²SCAN": 1.46, "RPBE": 1.7}], "agreement": {"margin": 0.03, "all methods": {"on_each_member's_sign": {"agree": 3, "disagree": 0}, "on_each_pair's_order": {"agree": 1, "disagree": 1, "too_close_to_tell": 1}}, "r²SCAN against PBEsol": {"on_each_member's_sign": {"agree": 3, "disagree": 0}, "on_each_pair's_order": {"agree": 1, "disagree": 1, "too_close_to_tell": 1}, "mean_difference": -0.407, "mean_absolute_difference_as_percent_of_the_mean_size": 23.8, "mean_absolute_difference_in_changes_between_members_as_percent_of_their_mean_size": 113.7}, "RPBE against PBEsol": {"on_each_member's_sign": {"agree": 3, "disagree": 0}, "on_each_pair's_order": {"agree": 2, "disagree": 1}, "mean_difference": -0.257, "mean_absolute_difference_as_percent_of_the_mean_size": 15.0, "mean_absolute_difference_in_changes_between_members_as_percent_of_their_mean_size": 41.2}}}]}